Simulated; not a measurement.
{"series": "Adsorption of compounds of W on bare anatase TiO₂(101)", "what_changes": "the ligands", "about": "These values are gathered from the members' own records, and the series may have further members that aren't given here. A pair of members is compared in the methods that have both. The methods disagree on it if two put it in opposite orders, each by more than any stated margin, and it's otherwise too close to tell if one is within that margin. Signs are counted likewise. A percentage is null where the mean size is within the margin. Agreement between methods doesn't show that they're right.", "quantities": [{"quantity": "adsorption energy, in eV", "methods_and_checks": ["Plane-wave PAW DFT, with one adsorbate in a periodic slab's cell. A learned potential proposed the poses, r²SCAN+rVV10 relaxed the best, and the other functionals took its lowest structure, which they relaxed again on metals and left as it was elsewhere, so another form may be lower in them. Each value is for the lowest structure found in which the adsorbate stays whole, counted from the clean slab and the free adsorbate, and is negative for binding. A member that reacted in every start, or in effect in its lowest structure, is missing. Reactions weren't searched for and no barrier was calculated, so a member with no remark on a lower product may be only metastable too. Members can also differ in their cell, as each one's coverage shows, and unlike surfaces in their slab's thickness and in how fully they're ended."], "members": [{"member": "WOCl4", "note": "0.9 per nm²; W bonded to the surface's O at 1.91 Å, with 1 W–Cl bond much stretched; the search also met a lower product of a reaction, at -1.82 eV in r²SCAN+rVV10; its class is unchecked against measurements; its own record has a doubt", "r²SCAN+rVV10": -1.76, "rev-vdW-DF2": -1.39, "RPBE-D3": -1.34, "HSE06-D3": -2.01, "ωB97M-V": -1.82}, {"member": "WCl5", "note": "0.9 per nm²; W bonded to the surface's O at 1.83 Å; its class is unchecked against measurements", "r²SCAN+rVV10": -2.22, "rev-vdW-DF2": -1.8, "RPBE-D3": -1.64, "HSE06-D3": -2.53, "ωB97M-V": -2.32}, {"member": "WCl6", "note": "0.9 per nm²; Cl bonded to the surface's Ti at 2.92 Å; the search also met a lower product of a reaction, at -1.80 eV in r²SCAN+rVV10; its class is unchecked against measurements", "r²SCAN+rVV10": -0.79, "rev-vdW-DF2": -0.62, "RPBE-D3": -0.65, "HSE06-D3": -1.03, "ωB97M-V": -0.81}, {"member": "W(CO)6", "note": "0.9 per nm²; O bonded to the surface's Ti at 2.57 Å; its class is unchecked against measurements", "r²SCAN+rVV10": -0.89, "rev-vdW-DF2": -0.61, "RPBE-D3": -0.56, "HSE06-D3": -0.99, "ωB97M-V": -0.93}, {"member": "W(NtBu)2(NMe2)2", "note": "0.5 per nm²; W bonded to the surface's O at 2.06 Å; its class is unchecked against measurements", "r²SCAN+rVV10": -2.1, "rev-vdW-DF2": -1.56, "RPBE-D3": -1.79, "HSE06-D3": -2.37, "ωB97M-V": -2.29}], "agreement": {"margin": 0.05, "all methods": {"on_each_member's_sign": {"agree": 5, "disagree": 0}, "on_each_pair's_order": {"agree": 8, "disagree": 2}}, "rev-vdW-DF2 against r²SCAN+rVV10": {"on_each_member's_sign": {"agree": 5, "disagree": 0}, "on_each_pair's_order": {"agree": 9, "disagree": 0, "too_close_to_tell": 1}, "mean_difference": 0.356, "mean_absolute_difference_as_percent_of_the_mean_size": 22.9, "mean_absolute_difference_in_changes_between_members_as_percent_of_their_mean_size": 21.6}, "RPBE-D3 against r²SCAN+rVV10": {"on_each_member's_sign": {"agree": 5, "disagree": 0}, "on_each_pair's_order": {"agree": 8, "disagree": 2}, "mean_difference": 0.356, "mean_absolute_difference_as_percent_of_the_mean_size": 22.9, "mean_absolute_difference_in_changes_between_members_as_percent_of_their_mean_size": 24.3}, "HSE06-D3 against r²SCAN+rVV10": {"on_each_member's_sign": {"agree": 5, "disagree": 0}, "on_each_pair's_order": {"agree": 9, "disagree": 0, "too_close_to_tell": 1}, "mean_difference": -0.234, "mean_absolute_difference_as_percent_of_the_mean_size": 15.1, "mean_absolute_difference_in_changes_between_members_as_percent_of_their_mean_size": 11.1}, "ωB97M-V against r²SCAN+rVV10": {"on_each_member's_sign": {"agree": 5, "disagree": 0}, "on_each_pair's_order": {"agree": 9, "disagree": 0, "too_close_to_tell": 1}, "mean_difference": -0.082, "mean_absolute_difference_as_percent_of_the_mean_size": 5.3, "mean_absolute_difference_in_changes_between_members_as_percent_of_their_mean_size": 9.8}}}]}